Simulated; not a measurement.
{"property": "cleavage with guests", "host": "Cu", "host_structure": "fcc", "plane": "(1 0 0)", "guest": "Rh on Cu sites", "coverage": "3.92 per nm², which is 1 in 4 of the plane's own cells", "series": ["The cleavage of fcc Cu on (1 0 0), with guests on Cu sites, 1 in 4 cells", "The cleavage of fcc Cu on (1 0 0), with Rh on Cu sites"], "definition": "The guests lie in an ordered sheet at the cut. The work of separation is the energy to part the crystal at a cut, per unit area, and so is the sum of the two new faces' energies. The rigid one moves the two sides apart with no atom relaxed, and the traction is its slope with the opening. The relaxed work's change for each guest is the guest's energy on the new face less that in the crystal, which is the segregation energy in Rice and Wang's theory of embrittlement. A negative one weakens the crystal. The number of guests is fixed, as in a fast fracture, and every cell is neutral. The relaxed work takes them from their lowest form in the crystal to their lowest on a face, and the rigid one parts the crystal as it has relaxed around them. The rigid values are those of one cut. The cut one layer further along, or one that leaves the guests on the other half, can be weaker. Other defects of the same atoms in the crystal, such as an interstitial guest beside a vacancy, weren't searched, and may be lower. The z axis is the plane's normal, so a slab's upper face is (1 0 0).", "method": "r²SCAN in VASP 6.6.1 (a patched build), on 32 sites that are 14.3 Å thick, in a cell of 5.05 × 5.05 Å, with about 12.5 Å of vacuum once they're apart. The learned potential PET-MAD ranked the plane's cuts, of which r²SCAN's lowest was taken, and searched the clean faces for a reconstruction in this cell. It then relaxed the guest from the faces' outermost Cu sites, and from each sort of Cu site in the crystal, in 22 relaxations. r²SCAN relaxed the lowest forms, and every value and structure here is DFT's. In the crystal the plane's lattice and the cell's lean were held, and its height relaxed on the coarser mesh, so the traction at no opening isn't quite zero. Moments were tried with the guest in the crystal and on a face. Proposed forms in which a layer peels off, or a whole dense plane of a clean face slides onto other sites, were left out, since in a metastable crystal they begin another phase. The slab's middle, with 8 of its atoms, was held as in the crystal. The rest was relaxed on 36 k-points, and the energy is on 121 k-points, with Methfessel–Paxton smearing of 0.3 eV and, where its faces differ, a dipole correction. A relaxation had that only if the slab has a gap and its two vacuum levels differ by over 1 eV. The closed cell has the same points in the plane, and its cut was opened by lengthening its third vector, with fewer points along that as it opens, which can move the curve's tail by up to 3% of the work. All values are from plane waves to 600 eV and the PAW datasets Cu_GW and Rh_sv_GW. Stresses were corrected for the basis's Pulay stress. The clean cells were run without spin. PBEsol, RPBE and r²SCAN+rVV10 repeated the key energies, and the traction at r²SCAN's peak, as single points on its structures, strained to their own lattices, but for r²SCAN+rVV10, which is on r²SCAN's. The other functionals had the starting moments of r²SCAN's magnetic states, and tried no others. Bader's charges are from critic2. Neighbours are listed out to 3.08 Å, or to 1.22 times the nearest one's distance if that is more, and gaps are those on the k-mesh. There is no spin–orbit coupling, zero-point motion or temperature.", "known_errors": "On the cases calculated so far, the main method missed its check against published measurements, most of them taken from abstracts or at second hand: against solutes' measured enthalpies of segregation to elements' surfaces, the sign was right in 63 of 69. The size was off by 85% (0.33 eV) at the median of 30, and typically 1.7 times the measured one, and the order was right in 87% of the pairs whose measurements differ by over 30%. In a few tests, a finer k-mesh, a thicker slab or single points in a second code, our DFT code, moved a guest's change in the relaxed work by about 0.01 eV, or under 1% of its cell's work. A harder search of 9 random cases moved none by over 0.01 eV. Those forms are included, but a face, or a guest on a site, may have a lower one too. The changes in the rigid work and the traction depend far more on the guest's form, and on how it lies to the cut: with N in AlN, two equally low forms give the first as 0.0 and −1.0 eV. ", "change_in_the_relaxed_work_eV_per_guest": {"r2SCAN": 0.37, "PBEsol": 0.42, "RPBE": 0.42, "r2SCAN+rVV10": 0.38}, "agreement_on_that_change": "The methods agree on the sign. They span 0.05 eV, or 13% of their mean size.", "change_in_the_relaxed_work_percent": {"r2SCAN": 6.7, "PBEsol": 7.3, "RPBE": 10.0, "r2SCAN+rVV10": 5.9}, "change_in_the_rigid_work_eV_per_guest": {"r2SCAN": 0.39, "PBEsol": 0.44, "RPBE": 0.43, "r2SCAN+rVV10": 0.41}, "change_in_the_peak_traction_percent": {"r2SCAN": 8.3, "PBEsol": 8.8, "RPBE": 11.0, "r2SCAN+rVV10": 8.0}, "agreement_on_the_traction's_change": "The methods agree on the sign. They span 3 percentage points, or 33% of their mean size.", "relaxed_work_of_separation_J_per_m2": {"with_guests": {"r2SCAN": 3.71, "PBEsol": 3.91, "RPBE": 2.74, "r2SCAN+rVV10": 4.31}, "clean": {"r2SCAN": 3.48, "PBEsol": 3.64, "RPBE": 2.49, "r2SCAN+rVV10": 4.07}}, "peak_traction_GPa": {"with_guests": {"r2SCAN": 25.5, "PBEsol": 27.1, "RPBE": 20.3, "r2SCAN+rVV10": 27.3}, "clean": {"r2SCAN": 23.5, "PBEsol": 24.9, "RPBE": 18.2, "r2SCAN+rVV10": 25.2}}, "cut": {"bonds_broken_in_the_cell": "16 Cu–Cu of 2.53 Å", "outermost_atoms": "4 Cu on both faces", "gap_between_its_atomic_planes_ang": 1.79}, "perfect_crystal_r2SCAN": {"space_group": "Fm-3m (225)", "conventional_cell_to_which_the_indices_refer": {"a_ang": 3.573}, "atoms": [{"element": "Cu", "neighbours_ang": "12 Cu at 2.527", "bader_charge_e": 0.0}]}, "guest_in_the_crystal_r2SCAN": {"distance_from_the_cut's_middle_ang": 0.92, "neighbours_ang": "4 Cu at 2.527, 8 Cu at 2.571", "bader_charge_e": -0.43, "expansion_along_the_normal_on_the_coarser_mesh_ang": 0.12, "that_on_the_finer_mesh_estimated_from_its_remaining_stress_ang": 0.09, "starts_on_the_coarser_mesh": [{"start": "one of the search's", "ended": "as the one given"}], "structure": {"cell_ang": [[5.053, 0.0, 0.0], [0.0, 5.053, 0.0], [0.0, 0.0, 14.413]], "atoms_ang": ["Cu 1.273 1.273 0.934", "Cu 2.527 2.527 2.729", "Cu 3.791 3.791 4.516", "Cu 5.053 5.053 6.306", "Cu 6.316 6.316 8.096", "Cu 7.580 7.580 9.883", "Cu 8.833 8.833 11.678", "Cu 1.273 3.780 0.934", "Cu 2.527 5.053 2.725", "Cu 3.791 6.316 4.516", "Cu 5.053 7.580 6.306", "Cu 6.316 8.844 8.096", "Cu 7.580 10.107 9.886", "Cu 8.833 11.380 11.678", "Cu 10.107 12.634 13.512", "Cu 3.780 1.273 0.934", "Cu 5.053 2.527 2.725", "Cu 6.316 3.791 4.516", "Cu 7.580 5.053 6.306", "Cu 8.844 6.316 8.096", "Cu 10.107 7.580 9.886", "Cu 11.380 8.833 11.678", "Cu 12.634 10.107 13.512", "Cu 3.780 3.780 0.934", "Cu 5.053 5.053 2.720", "Cu 6.316 6.316 4.516", "Cu 7.580 7.580 6.306", "Cu 8.844 8.844 8.096", "Cu 10.107 10.107 9.891", "Cu 11.380 11.380 11.678", "Cu 12.634 12.634 13.512", "Rh 10.107 10.107 13.512"]}}, "guest_on_a_face_r2SCAN": {"face": "upper", "height_over_the_host's_outermost_atom_ang": 0.05, "neighbours_ang": "4 Cu at 2.527, 4 Cu at 2.547", "bader_charge_e": -0.38, "work_function_eV": {"upper_face": 4.84, "lower_face": 4.56}, "starts_on_the_coarser_mesh": [{"start": "one of the search's", "ended": "as the one given"}], "structure": {"cell_ang": [[5.053, 0.0, 0.0], [0.0, 5.053, 0.0], [0.0, 0.0, 25.0]], "atoms_ang": ["Cu 1.263 1.263 6.297", "Cu 2.527 2.527 8.028", "Cu 3.789 3.789 9.823", "Cu 5.053 5.053 11.610", "Cu 6.317 6.317 13.397", "Cu 7.580 7.580 15.189", "Cu 8.841 8.841 16.974", "Cu 1.263 3.790 6.297", "Cu 2.527 5.053 8.029", "Cu 3.789 6.317 9.823", "Cu 5.053 7.580 11.610", "Cu 6.317 8.843 13.397", "Cu 7.580 10.107 15.180", "Cu 8.841 11.372 16.974", "Cu 10.107 12.633 18.739", "Cu 3.790 1.263 6.297", "Cu 5.053 2.527 8.029", "Cu 6.317 3.789 9.823", "Cu 7.580 5.053 11.610", "Cu 8.843 6.317 13.397", "Cu 10.107 7.580 15.180", "Cu 11.373 8.841 16.974", "Cu 12.634 10.107 18.739", "Cu 3.790 3.790 6.297", "Cu 5.053 5.053 8.030", "Cu 6.317 6.317 9.823", "Cu 7.580 7.580 11.610", "Cu 8.843 8.843 13.397", "Cu 10.107 10.107 15.181", "Cu 11.373 11.372 16.974", "Cu 12.634 12.633 18.735", "Rh 10.107 10.107 18.787"]}}, "clean_slab_r2SCAN": {"work_function_eV": 4.56, "largest_move_from_the_crystal's_sites_ang": 0.03}, "rigid_opening_with_guests_r2SCAN": {"columns": ["opening_ang", "energy_J_per_m2", "traction_GPa"], "rows": ["0 | 0.0 | 0.88", "0.25 | 0.295 | 19.6", "0.45 | 0.751 | 24.9", "0.56 | 1.029 | 25.5", "0.65 | 1.258 | 25.1", "0.9 | 1.854 | 22.2", "1.4 | 2.734 | 13.3", "2.2 | 3.411 | 4.88", "apart | 3.754 | –"]}, "rigid_opening_clean_r2SCAN": {"columns": ["opening_ang", "energy_J_per_m2", "traction_GPa"], "rows": ["0 | 0.0 | 0.1", "0.25 | 0.249 | 17.7", "0.45 | 0.664 | 22.7", "0.58 | 0.967 | 23.5", "0.65 | 1.13 | 23.3", "0.9 | 1.684 | 20.7", "1.4 | 2.515 | 12.8", "2.2 | 3.167 | 4.8", "apart | 3.513 | –"]}, "run_times": ["r²SCAN relaxation of the crystal, in VASP (1 atoms): 227 s on 16 vCPUs (AMD EPYC).", "a search of cuts and their faces on the learned potential PET-MAD (8 atoms): 60 s on 16 vCPUs (AMD EPYC).", "r²SCAN relaxation of a slab, in VASP (8 atoms): 139 s on 16 vCPUs (AMD EPYC).", "r²SCAN relaxation of a slab, from a shake, in VASP (8 atoms): 301 s on 16 vCPUs (AMD EPYC).", "a search of faces in a wider cell on the learned potential PET-MAD (32 atoms): 388 s on 16 vCPUs (AMD EPYC).", "r²SCAN relaxation of a slab, in VASP, 2 runs (32 atoms): 767 to 3,003 s each on 32 vCPUs (AMD EPYC, Intel Xeon).", "r²SCAN relaxation of a slab, from a shake, in VASP (32 atoms): 2,096 s on 32 vCPUs (AMD EPYC).", "a search of a guest's sites on the learned potential PET-MAD (32 atoms): 79 s on 16 vCPUs (Intel Xeon).", "r²SCAN single point of the closed cell, in VASP, 3 runs (32 atoms): 607 to 689 s each on 32 vCPUs (AMD EPYC, Intel Xeon).", "r²SCAN single point of a slab, in VASP, 4 runs (32 atoms): 613 to 2,576 s each on 32 vCPUs (AMD EPYC).", "r²SCAN single point of a partly opened cut, in VASP, 14 runs (32 atoms): 374 to 2,283 s each on 32 vCPUs (AMD EPYC, Intel Xeon).", "PBEsol relaxation of the crystal, in VASP (1 atoms): 38 s on 16 vCPUs (AMD EPYC).", "PBEsol single point of the closed cell, in VASP, 2 runs (32 atoms): 482 to 819 s each on 32 vCPUs (AMD EPYC).", "PBEsol single point of a slab, in VASP, 4 runs (32 atoms): 492 to 716 s each on 32 vCPUs (AMD EPYC).", "PBEsol single point of a partly opened cut, in VASP, 2 runs (32 atoms): 358 to 432 s each on 32 vCPUs (AMD EPYC, Intel Xeon).", "RPBE relaxation of the crystal, in VASP (1 atoms): 43 s on 16 vCPUs (AMD EPYC).", "RPBE single point of the closed cell, in VASP, 2 runs (32 atoms): 410 to 471 s each on 32 vCPUs (AMD EPYC, Intel Xeon).", "RPBE single point of a slab, in VASP, 4 runs (32 atoms): 596 to 972 s each on 32 vCPUs (AMD EPYC, Intel Xeon).", "RPBE single point of a partly opened cut, in VASP, 2 runs (32 atoms): 307 to 585 s each on 32 vCPUs (AMD EPYC, Intel Xeon).", "r²SCAN+rVV10 single point of the closed cell, in VASP, 2 runs (32 atoms): 829 to 936 s each on 32 vCPUs (AMD EPYC, Intel Xeon).", "r²SCAN+rVV10 single point of a slab, in VASP, 4 runs (32 atoms): 672 to 1,218 s each on 32 vCPUs (AMD EPYC, Intel Xeon).", "r²SCAN+rVV10 single point of a partly opened cut, in VASP, 2 runs (32 atoms): 570 to 972 s each on 32 vCPUs (AMD EPYC).", "r²SCAN trial of moments, in VASP, 2 runs (32 atoms): 1,028 to 1,306 s each on 32 vCPUs (AMD EPYC).", "r²SCAN relaxation of the crystal with its guest, in VASP (32 atoms): 552 s on 32 vCPUs (Intel Xeon)."]}